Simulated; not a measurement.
{"formula": "YNi2In3", "space_group": "P6/mmm", "property": "plasma frequency and Fermi velocity", "method": {"name": "r²SCAN", "program": "The DFT code and BoltzTraP2 26.3.1", "known_error": "In our tests on 28 metals, its plasma frequencies missed the measured ones by 13% in the median and were mostly too high, most of all in the magnets Fe and FeSn, at 1.7 and 2.6 times the measured."}, "notes": ["BoltzTraP2 interpolated the bands from 360 irreducible k-points. The sums over the Fermi surface are at 300 K, without spin–orbit coupling. The plasma frequency is Drude's, unscreened. All electrons are taken to have one mean free path λ, which isn't calculated. Correlations that make electrons heavier are left out."], "caution": "The crystal's structure or ground state is in some doubt; see the notes after the results.", "structure": {"cell": {"a": 5.72, "c": 4.119}, "sites": [["Y", "1a", 0, 0, 0], ["Ni", "2c", "1/3", "2/3", 0], ["In", "3g", 0.5, 0, 0.5]], "relaxed_in": "r²SCAN", "starting_structure": "a guess, made by putting other elements into a structure that a learned potential had relaxed, and scaling its cell"}, "values": {"plasma_frequency_eV": 4.98, "rms_fermi_velocity_1e5_m_per_s": 6.06, "resistivity_times_mean_free_path_1e-16_ohm_m2": 12.7, "lowest_plasma_frequency_eV": 4.93, "highest_plasma_frequency_eV": 5.07, "resistivity_times_mean_free_path_along_best_axis_1e-16_ohm_m2": 12.2, "resistivity_times_mean_free_path_along_worst_axis_1e-16_ohm_m2": 12.9}, "ground_state": {"method": "r²SCAN", "program": "dft", "energy_above_hull_meV_per_atom": 142, "magnetic_order": "none"}, "notes_on_the_results": {"notes": ["The plasma frequency is 4.93 eV in the ab plane and 5.07 along c, with a root mean square of 4.98. On their own k-mesh, these sums have 0.50 states per eV and atom at the Fermi level.", "The resistivity times λ is 12.9 × 10⁻¹⁶ Ω m² in the ab plane and 12.2 along c, with a harmonic mean of 12.7.", "The remaining notes are on the crystal's structure and ground state.", "Another structure of this formula, one built by analogy with a form of YNi₂Al₃, in space group P6/mmm too but with its atoms arranged differently, lies 59 meV per atom below the crystal."]}, "run_times": {"this_property": ["r²SCAN single point with band energies, 2 runs (6 atoms, 490 k-points): 5 s (bands at 60 k-points) and 12 s (bands at 171 k-points) on 4 vCPUs (AMD EPYC).", "r²SCAN single point with band energies, 3 runs (6 atoms, 490 k-points): from 7 s (bands at 360 k-points) to 10 s (bands at 320 k-points) on 16 vCPUs (AMD EPYC), summing to 25 s.", "BoltzTraP2, band interpolation and Boltzmann transport, 3 runs (6 atoms, 5 bands): from 7 s (60 irreducible k-points) to 8 s (360 irreducible k-points) on 4 vCPUs (AMD EPYC), summing to 23 s.", "Together these used 9.3 vCPU-minutes."]}}